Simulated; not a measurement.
{"film": "amorphous In–Ga–Zn oxide (In:Ga:Zn = 3:1:1)", "defect": "one added Cl", "series": "Added Cl atoms in amorphous In–Ga–Zn oxide (In:Ga:Zn = 3:1:1), from site to site", "method": "Plane-wave PAW DFT in our DFT code, at the one k-point (¼, ¼, ¼) and at the film's own fixed lattice. r²SCAN found the structures, with the middle of a smooth cutoff at 330 eV in the searches and then at 540 eV. HSE06, DD-PBE0 and HISS are single points at those structures, at 510 eV. DD-PBE0 has 1/ε∞ = 0.26 of exact exchange, by the film's calculated ε∞, and HISS is a double range-separated hybrid. An even number of electrons was relaxed without spin, and then tested for a lower magnetic state in r²SCAN, but not in the hybrids. \"HSE06, relaxed\" is no single point, but has each structure converged again in HSE06. At each charge DFT relaxed starting structures about the site. Where a first round of those gave a form of the wanted sort, with an even number of electrons, a learned potential proposed more. The lowest form of that sort was taken, which needn't be the lowest in the cell. Where hops were searched, it then settled, step by step, into any lower minimum that it reaches with its charge kept, either over less than 0.2 eV or, if that minimum is no hop away, by a way no higher than its lowest hop. The film wasn't annealed about it. Only the ion Cl⁻ was searched, between the film's atoms or in the place of an O that it pushes out. The first starts lay within about 3.5 Å of the chosen O, and were followed wherever they relaxed to. A hop moves the defect by over 1.5 Å, or changes which anions are bonded to each other. It keeps its charge all the way, and in r²SCAN has a barrier back of at least 0.15 eV. Ways on which the charge leaves for a band weren't aimed at, and don't count. A move of under 2.5 Å counts only if the ion both loses a metal and gains one. Changing places with an O was hardly searched. A hop may only cross the void that it's in, and leaving that can take several times as much, so the lowest doesn't show how mobile it is. A hop's barrier is r²SCAN's highest saddle over the start, with no zero-point energy or correction for images. Where it has several, those within 0.1 eV of that one were tested too, and some lower ones, as where its prefactor is large. Its rate adds the waiting time over any of them that lengthens the wait by a quarter or more in some method. An untested one may still be the slowest. A rate is along that one way, and counts no time in any minimum but the start. A hop's end may fall further. A single hop may be undone, so these aren't the activation energies of diffusion. Climbing-image nudged elastic bands (NEBs) ran towards the likeliest neighbouring minima. A saddle was sought at each hump, and any that converged was relaxed down both sides, until saddles, or NEBs with no hump, joined the two ends, or a few rounds had run. The lowest hops found are given, with each sort of end in turn. Rates are from harmonic transition-state theory with quantum modes and no thermal expansion, times Skodje and Truhlar's tunnelling factor for a parabolic barrier. A prefactor is one saddle's rate divided by exp(−barrier/kT), so it includes the zero-point energy, which the barrier leaves out. Every method's rate has r²SCAN's prefactor, in which any other mode within 15 cm⁻¹ of zero counts as 15. The modes are the whole cell's, at the lower cutoff. Structures and charges are r²SCAN's. A way that was still unjoined after a few rounds of NEBs was dropped, unless those put it under every joined hop, in which case more were run. In, Ga and Zn count as bonded to O, F or N within 2.65, 2.35 and 2.5 Å, and to Cl within 0.35 more. Two anions are bonded within 2.1 Å, or 2.3 with Cl. A metal's count of O leaves out an added O₂. Its bond to O is broken or made if it passes that length by 0.15 Å on both sides.", "film's_making": "The film is modelled by 8 cubic, periodic and stoichiometric cells of 168 atoms, with no surface and no hydrogen of their own. A learned potential cooled each from a melt, at 10 K/ps from 1,900 to 700 K, at no pressure. r²SCAN relaxed the cells to zero pressure, though a cube keeps a shear stress of about 1 GPa, and aged them: it put a vacancy (neutral, and +2) or a proton at each O, or a hydride beside each metal atom, relaxed, undid that and relaxed again, and kept any form that was over 0.04 eV lower with no O–O or metal–metal bond. A wider search can still find lower ones. A sputtered or ALD film isn't made so, and its structure may differ.", "known_errors": "At 14 sites of seven such defects in two compositions, r²SCAN's search was repeated with about twice the starts and paths. Two, of F and Cl in an O's place, found lower starts and hadn't ended. Of the others' 14 lowest barriers, eight stayed within 0.05 eV, and six fell, by 3 to 23%, so a lower hop is often missed. Converged again in cells four times as large, in r²SCAN at the lower cutoff, 13 barriers moved by 0.06 eV (root mean square; 4% of their mean), and one of them by about 20%. Another, which moves 26 atoms, didn't converge there. At the same structures, 94 r²SCAN barriers, none of them O₂'s, differed in VASP by 0.05 eV (root mean square; 4% of their mean), and the oxide ion's by 9%. Against the RPA at the same structures, 131 barriers of F, Cl, N₂ and the oxide ion differed by 8% in r²SCAN, 4% in HSE06, 5% in DD-PBE0 and 14% in HISS (root mean squares, over their mean of 1.3 eV). These defects' prefactors weren't tested, and nor was the harmonic approximation.", "lab_check": "We know of no measured barrier or rate that is surely this defect's, so these values are unchecked.", "cell": {"atoms": "In42 Ga14 Zn14 O98", "side_Å": 12.91, "film's_density_g/cm³": 6.27}, "site": "cell 2, site 159, an O that was chosen at random, apart from its cell's others", "charges": [{"charge": "−1", "start": {"it_is": "a chloride ion", "its_anions": [{"atom": "Cl", "its_metals_(and_how_many_O_each_has)": "In at 2.52 Å (5 O), In at 2.56 Å (5 O), In at 2.71 Å (4 O)", "Bader_charge_e": -0.65}]}, "search": "63 relaxations at neighbouring places, 83 NEBs and 50 saddles, some of which may be the same", "hops": [{"hop": "Cl moves to another place", "its_move_Å": 3.07, "its_metals": {"kept": "In", "lost": "In2", "gained": "In2Zn"}, "saddles_on_the_way": 2, "film's_change": {"furthest_move": "Cl by 3.07 Å", "move_over_0.5_Å": "1 Cl, 1 Ga, 10 O and 3 In", "bonds_broken": "8 In–O, 2 Ga–O and 1 Zn–O", "bonds_made": "7 In–O, 2 Ga–O and 1 Zn–O"}, "saddle": {"its_unstable_mode_moves_most": "Cl", "its_anions": [{"atom": "Cl", "its_metals_(and_how_many_O_each_has)": "In at 2.55 Å (4 O), In at 2.58 Å (5 O), Ga at 2.67 Å (4 O), Zn at 2.80 Å (4 O), In at 2.97 Å (5 O)", "Bader_charge_e": -0.68}], "atoms_within_3.5_Å_of_the_moving_Cl_xyz": "Cl 0.00 0.00 0.00; In 0.37 -0.05 -2.53; In -0.08 -2.54 0.48; Ga 1.90 1.86 -0.30; O -1.89 -1.49 1.40; Zn -1.30 2.48 0.01; O 1.63 1.65 1.57; O -1.70 1.61 1.63; O 1.47 -2.25 -0.98; O -1.70 0.29 -2.28; O 2.14 0.81 -1.85; In -2.66 -1.00 -0.86; O 0.54 2.91 -0.83; In -0.03 1.49 2.84; O -1.63 -2.79 -0.97; O 1.75 -2.48 1.54", "imaginary_wavenumber_cm⁻¹": 49}, "end": {"it_is": "a chloride ion", "its_anions": [{"atom": "Cl", "its_metals_(and_how_many_O_each_has)": "In at 2.52 Å (4 O), Zn at 2.58 Å (4 O), In at 2.69 Å (4 O), In at 2.69 Å (5 O)", "Bader_charge_e": -0.67}]}, "end_over_the_start_eV": {"r²SCAN": 1.65, "HSE06": 1.57, "DD-PBE0": 1.58, "HISS": 1.63, "HSE06, relaxed": 1.55}, "barrier_eV": {"r²SCAN": 1.81, "HSE06": 1.83, "DD-PBE0": 1.85, "HISS": 2.02, "HSE06, relaxed": 1.79}, "barrier's_range_across_methods": {"eV": 0.24, "percent_of_their_mean": 13}, "zero-point_change_eV": 0.0, "rates": {"100 °C": {"prefactor_THz": 3.4, "log10_of_the_rate_per_second": {"r²SCAN": -11.9, "HSE06": -12.2, "DD-PBE0": -12.4, "HISS": -14.8, "HSE06, relaxed": -11.6}, "range_in_decades": 3.2}, "250 °C": {"prefactor_THz": 3.4, "log10_of_the_rate_per_second": {"r²SCAN": -4.9, "HSE06": -5.1, "DD-PBE0": -5.3, "HISS": -7.0, "HSE06, relaxed": -4.7}, "range_in_decades": 2.3}, "400 °C": {"prefactor_THz": 3.4, "log10_of_the_rate_per_second": {"r²SCAN": -1.0, "HSE06": -1.2, "DD-PBE0": -1.3, "HISS": -2.6, "HSE06, relaxed": -0.8}, "range_in_decades": 1.8}}, "notes": ["Much of the cell rearranges on the way, so its barrier and prefactor may depend strongly on the cell's size."]}, {"hop": "Cl moves to another place", "its_move_Å": 2.04, "its_metals": {"kept": "In2", "lost": "In", "gained": "InGa"}, "saddles_on_the_way": 2, "film's_change": {"furthest_move": "O by 2.35 Å", "move_over_0.5_Å": "13 O, 1 Cl, 1 Ga, 4 In and 1 Zn", "bonds_broken": "9 In–O, 2 Ga–O and 2 Zn–O", "bonds_made": "6 In–O, 1 Ga–O and 2 Zn–O"}, "saddle": {"its_unstable_mode_moves_most": "O", "its_anions": [{"atom": "Cl", "its_metals_(and_how_many_O_each_has)": "Ga at 2.49 Å (4 O), In at 2.61 Å (4 O), In at 2.65 Å (5 O), In at 2.67 Å (5 O)", "Bader_charge_e": -0.67}], "moving_O's_metals": "In at 2.05 Å (6 O), In at 2.05 Å (5 O)", "atoms_within_3.5_Å_of_the_moving_O_xyz": "O 0.00 0.00 0.00; In -1.20 -1.52 0.67; In 1.03 -0.87 -1.54; Cl 2.06 1.55 -1.21; O -2.58 0.21 1.19; O 0.13 -2.73 -0.83; O -0.66 -1.05 2.75; O -0.73 -1.00 -2.80; O -0.71 2.98 -0.60; In 1.00 3.11 0.60; O 3.00 -1.27 -0.70; In -2.57 2.21 0.27; In -1.67 0.78 -2.90; In -1.40 0.83 3.02", "imaginary_wavenumber_cm⁻¹": 84}, "end": {"it_is": "a chloride ion", "its_anions": [{"atom": "Cl", "its_metals_(and_how_many_O_each_has)": "Ga at 2.50 Å (4 O), In at 2.60 Å (5 O), In at 2.62 Å (4 O), In at 2.73 Å (5 O)", "Bader_charge_e": -0.67}]}, "end_over_the_start_eV": {"r²SCAN": 1.45, "HSE06": 1.7, "DD-PBE0": 1.74, "HISS": 2.19, "HSE06, relaxed": 1.69}, "barrier_eV": {"r²SCAN": 1.98, "HSE06": 2.21, "DD-PBE0": 2.25, "HISS": 2.69}, "barrier's_range_across_methods": {"eV": 0.71, "percent_of_their_mean": 31}, "zero-point_change_eV": -0.09, "rates": {"100 °C": {"prefactor_THz": 130.0, "log10_of_the_rate_per_second": {"r²SCAN": -12.7, "HSE06": -15.7, "DD-PBE0": -16.3, "HISS": -22.3}, "range_in_decades": 9.6}, "250 °C": {"prefactor_THz": 80.0, "log10_of_the_rate_per_second": {"r²SCAN": -5.2, "HSE06": -7.4, "DD-PBE0": -7.8, "HISS": -12.0}, "range_in_decades": 6.8}, "400 °C": {"prefactor_THz": 65.0, "log10_of_the_rate_per_second": {"r²SCAN": -1.0, "HSE06": -2.7, "DD-PBE0": -3.0, "HISS": -6.3}, "range_in_decades": 5.3}}, "notes": ["At the saddle, relaxing in HSE06 led to another structure, with a move of 0.5 Å, so that has no value.", "Much of the cell rearranges on the way, so its barrier and prefactor may depend strongly on the cell's size."]}], "barriers_of_the_other_hops_that_were_found,_in_r²SCAN_at_the_lower_cutoff_eV": [2.02, 2.38, 2.42, 2.71, 2.79], "notes": ["While its hops were searched, it settled 0.11 eV under the first search's lowest form, in r²SCAN, and they start from there.", "r²SCAN's search also met a minimum 1.02 eV under the start, with the defect 4.9 Å away and 23 of the atoms moved by over 0.5 Å. That may be a gain of the film's own."]}], "note_on_the_runs": "A run of rough relaxations has up to four, with the time of all and the steps of the longest.", "run_times": ["rough r²SCAN relaxations of a search, in our DFT code, 18 runs (169 atoms): 130 to 2,825 s each on 4 vCPUs (AMD EPYC, AMD EPYC 9755, Intel Xeon).", "rough r²SCAN bands, with their saddles and descents, in our DFT code, 83 runs (169 atoms): 142 to 6,019 s each on 4 vCPUs (AMD EPYC, AMD EPYC 9755, Intel Xeon).", "r²SCAN saddle search and single point, in our DFT code, 2 runs (169 atoms): 382 to 383 s each on 8 vCPUs (AMD EPYC 9755).", "single points in HSE06, DD-PBE0, HISS, with the search for lower states, in our DFT code, 4 runs (169 atoms): 44 to 48 s each on one H100.", "HSE06 saddle search and single point, in our DFT code, 2 runs (169 atoms): 40 to 68 s each on one H100.", "r²SCAN relaxation and single point, in our DFT code, 2 runs (169 atoms): 233 to 324 s each on 8 vCPUs (AMD EPYC 9755, Intel Xeon 6975P-C).", "HSE06 relaxation and single point, in our DFT code, 2 runs (169 atoms): 22 to 25 s each on one H100.", "the whole cell's rough r²SCAN force constants, by finite differences, in our DFT code, 3 runs (169 atoms): 196 to 216 s each on one H100."]}